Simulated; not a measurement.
{"material": "P4mm PbTiO₃(100) on Pn-3m Cu₂O(110)", "family": "junctions of semiconductors and insulators", "design": {"substrate": "Cu2O", "film": "PbTiO3", "fit": 1}, "method": "One abrupt interface between two stoichiometric slabs in vacuum, at 0 K, with the film strained to the substrate. Indices are on the axes of each space group's standard setting. Each crystal was relaxed beforehand in r²SCAN+rVV10 in VASP. The learned potential PET-MAD ranked its faces and endings, and with D3 chose the arrangement, and but for magnetic metals and some other magnets set the film's thinning and inner displacements and each slab's far face, which DFT holds as they are. r²SCAN+rVV10 in our DFT code (PAW, 480 eV, dipole correction) relaxed up to 6 Å on each side of the interface, and the same atoms of each slab alone, for up to three pairs of endings. The values are those of the pair with the highest work of separation less the cost of its two cuts, which is the potential's less what the bare slabs gain in DFT. That pair's bare substrate is then looked up in a table, made once beforehand, of the slabs that this library's calculations relaxed for the same cut of that face. The lowest in the same cell and on the same k-mesh is taken, unless one on another mesh, or in a smaller cell that tiles this one, is clearly lower. Any with more paired anions is passed over. The table's slab is run as it stands, in this cell and on this k-mesh, and here it's 0.19 J/m² lower than the search's own. So the work of separation, the substrate's bare levels and the dipole are that slab's. The bare film is the search's own, and may not be its lowest. The field that carries the joined cell's band edges to the interface is still fitted with the search's own slab. Band edges are those of the unstrained bulk crystals in HSE06, plus any spin–orbit shift, lined up by the atoms' potentials in each slab's middle, and followed to the interface along any field there. The spin–orbit shifts of PbTiO₃ are HSE06's own, on that build. They're how far the whole zone's edges move, against the mean potential, when the coupling is turned on. The spin–orbit shifts of Cu₂O are from r²SCAN in VASP.", "check_against_measurements": {"summary": "The valence offsets were compared with published measurements on 103 pairs, whatever face was measured, and the conduction offsets on 40, many of them derived from measured gaps. They were 0.91 and 0.93 eV off (root mean square). Half of the valence offsets were within 0.38 eV, but 19 missed by over 1 eV, and the worst by 3.9 eV. Sorted afterwards, those with a face that is said to be made neutral by a partly filled plane, or with a warning of a field, did no better than predicting no change, and those with a gap of over 6 eV were about 1.2 eV off. The work and the dipole are unchecked. About a fifth of the library was added after this comparison: most of its magnets, ordered alloys and semimetals, every crystal of over 24 atoms, and those with Pr, Nd or a noble gas.", "properties": {"valence offset": {"bar": "missed, with a mean error in a change of 0.92 eV, against a bar of 0.35 and 1.76 for predicting no change", "least_change_taken_as_resolved": "0.95 eV"}, "conduction offset": {"bar": "missed, with a mean error in a change of 0.70 eV, against a bar of 0.35 and 1.42 for predicting no change", "least_change_taken_as_resolved": "0.95 eV"}}}, "warnings": ["Nothing tests how far the two crystals would react in time, or whether this interface could be grown. Other faces, endings or oxygen contents can give very different values."], "caution": "Some of these results are doubtful; see the notes after them.", "substrate": {"formula": "Cu2O", "space_group": "Pn-3m", "lattice_lengths_A": [4.24, 4.24, 4.24], "face": "(110)", "cells_in_the_ending": 1, "outer_planes_before_relaxing": "Cu, Cu₂O₂ at 1.5 Å, Cu₂ at 3.0 Å (the cut goes through a plane of Cu₂, and leaves it partly filled, with Cu)", "on_the_relaxed_bare_face": "each element's outermost atom lies at a depth of 0.0 Å for O and 0.6 Å for Cu", "hse06_gap_eV": 1.95, "r2scan_rvv10_gap_without_spin_orbit_coupling_eV": 0.79, "spin_orbit_coupling_included": true, "bare_ionisation_energy_eV": null, "bare_electron_affinity_eV": null}, "film": {"formula": "PbTiO3", "space_group": "P4mm", "lattice_lengths_A": [3.895, 3.895, 4.133], "face": "(100)", "cells_in_the_ending": 1, "outer_planes_before_relaxing": "TiO₂, PbO at 1.9 Å", "on_the_relaxed_bare_face": "each element's outermost atom lies at a depth of 0.0 Å for O, 0.2 Å for Ti and 1.8 Å for Pb", "note": "The lattice lengths are the unstrained crystal's, and the bare levels the strained film's.", "hse06_gap_eV": 2.84, "r2scan_rvv10_gap_without_spin_orbit_coupling_eV": 2.0, "spin_orbit_coupling_included": true, "bare_ionisation_energy_eV": 5.99, "bare_electron_affinity_eV": 3.15}, "fit": "3 cells of PbTiO₃(100) on 2 of Cu₂O(110), with [001] along [001], in 50.8 Å² and 171 atoms; the film is strained by +2.6% and +2.6% in the plane and −1.7% along its normal", "values": {"valence_offset_eV": -1.26, "conduction_offset_eV": -0.37, "work_of_separation_J_per_m2": 1.46, "shortest_distance_across_A": 1.87, "interface_dipole_eV": null, "alignment": "staggered (type II), with the lower conduction edge in PbTiO₃ and the higher valence edge in Cu₂O"}, "standard_errors": {}, "definitions": {"valence_offset_eV": "The film's valence edge less the substrate's.", "conduction_offset_eV": "The film's conduction edge less the substrate's.", "work_of_separation_J_per_m2": "The energy to part the interface into two relaxed slabs, with the film still strained.", "shortest_distance_across_A": "The shortest distance between an atom of the substrate and one of the film.", "interface_dipole_eV": "How far joining raises the film's levels against the substrate's, from where a common vacuum level puts them."}, "search": ["the learned potential PET-MAD, with D3's dispersion, relaxed 32 placings of 2 pairs of endings, and has a work of separation of 1.69 J/m² for this one, against its own bare slabs", "Cu₂O ends, before relaxing and in one cell of its face, in Cu, Cu₂O₂ at 1.5 Å, Cu₂ at 3.0 Å (the cut goes through a plane of Cu₂, and leaves it partly filled, with Cu)", "PbTiO₃ ends, before relaxing and in one cell of its face, in TiO₂, PbO at 1.9 Å"], "other_endings": ["with PbTiO₃ ending in PbO, TiO₂ at 1.9 Å, the search's own cells rank 0.20 J/m² behind in the same DFT, and that pair was taken no further"], "bonding": "shortest distance across 1.87 Å (O–Cu, the film's atom first); contacts within 1.17 times their covalent radii and 0.7 Å of both atoms' shortest: O–Cu 3.9 per nm² at 1.87 Å, Ti–O 2.0 per nm² at 2.03 Å, Ti–Cu 3.9 per nm² at 2.93 Å", "structure": {"cell_A": [[4.24, 0.0, 0.0], [0.0, 11.992, 0.0], [0.0, 0.0, 56.0]], "symbols": "Cu Cu Cu O O Cu Cu Cu Cu O O Cu Cu Cu Cu O O Cu Cu Cu Cu O O Cu Cu Cu Cu O O Cu Cu Cu Cu O O Cu Cu Cu Cu O O Cu Cu Cu Cu O O Cu Cu Cu Cu O O Cu Cu Cu Cu O O Cu Cu Cu Cu O O Cu Cu Cu Cu O O Cu Cu Cu Cu O O Cu Cu Cu Cu O O Cu Cu Cu Cu O O Cu Cu Cu Cu O O Cu Pb O Ti O O Pb O Ti O O Pb O Ti O O Pb O Ti O O Pb O Ti O O Pb O Ti O O Pb O Ti O O Pb O Ti O O Pb O Ti O O Pb O Ti O O Pb O Ti O O Pb O Ti O O Pb O Ti O O Pb O Ti O O Pb O Ti O O", "substrate_atoms": 96, "positions_from_the_learned_potential_A": [[1.82, 3.0, 7.35], [3.36, 4.6, 8.17], [3.36, 1.41, 8.17], [0.05, 3.0, 8.01], [2.24, 0.0, 8.04], [1.14, 0.0, 9.48], [0.92, 3.0, 9.67], [3.24, 1.52, 11.03], [3.24, 4.49, 11.02], [0.05, 0.01, 10.98], [2.15, 3.0, 11.05], [1.06, 3.0, 12.51], [1.06, 0.0, 12.51], [3.18, 4.5, 14.0], [3.18, 1.5, 14.0], [0.0, 3.0, 14.0], [2.12, 0.0, 14.0], [1.06, 0.0, 15.5], [1.06, 3.0, 15.5], [3.18, 1.5, 17.0], [3.18, 4.5, 17.0], [0.0, 0.0, 17.0], [2.12, 3.0, 17.0], [1.06, 3.0, 18.5], [1.06, 0.0, 18.5], [3.18, 4.5, 20.0], [3.18, 1.5, 20.0], [0.0, 3.0, 20.0], [2.12, 0.0, 20.0], [1.06, 0.0, 21.5], [1.06, 3.0, 21.5], [3.18, 1.5, 23.0], [3.18, 4.5, 23.0], [0.0, 0.0, 23.0], [2.12, 3.0, 23.0], [1.06, 3.0, 24.5], [1.06, 0.0, 24.5], [3.14, 4.54, 25.87], [3.15, 1.46, 25.87], [4.13, 3.0, 25.9], [2.17, 11.9, 25.94], [0.97, 0.02, 27.32], [0.86, 2.98, 27.45], [2.86, 1.52, 28.75], [2.86, 4.44, 28.75], [3.98, 0.05, 28.68], [1.82, 2.98, 28.97], [0.98, 6.34, 29.99], [1.82, 9.0, 7.35], [3.36, 10.59, 8.17], [3.36, 7.41, 8.17], [0.05, 9.0, 8.01], [2.24, 6.0, 8.04], [1.14, 6.0, 9.48], [0.92, 8.99, 9.67], [3.24, 7.51, 11.03], [3.24, 10.48, 11.02], [0.05, 6.0, 10.98], [2.15, 9.0, 11.05], [1.06, 8.99, 12.51], [1.06, 6.0, 12.51], [3.18, 10.49, 14.0], [3.18, 7.49, 14.0], [0.0, 8.99, 14.0], [2.12, 6.0, 14.0], [1.06, 6.0, 15.5], [1.06, 8.99, 15.5], [3.18, 7.49, 17.0], [3.18, 10.49, 17.0], [0.0, 6.0, 17.0], [2.12, 8.99, 17.0], [1.06, 8.99, 18.5], [1.06, 6.0, 18.5], [3.18, 10.49, 20.0], [3.18, 7.49, 20.0], [0.0, 8.99, 20.0], [2.12, 6.0, 20.0], [1.06, 6.0, 21.5], [1.06, 8.99, 21.5], [3.18, 7.49, 23.0], [3.18, 10.49, 23.0], [0.0, 6.0, 23.0], [2.12, 8.99, 23.0], [1.06, 8.99, 24.5], [1.06, 6.0, 24.5], [3.3, 10.45, 26.01], [3.3, 7.54, 26.01], [0.18, 9.0, 26.12], [2.17, 6.09, 25.94], [0.96, 5.96, 27.32], [1.04, 8.98, 27.78], [3.01, 7.48, 28.72], [3.01, 10.47, 28.72], [3.98, 5.9, 28.68], [2.09, 8.97, 29.35], [0.99, 11.61, 29.99], [0.69, 3.06, 48.62], [2.04, 4.97, 48.65], [2.47, 5.0, 46.83], [4.24, 4.94, 46.83], [2.09, 2.97, 46.79], [0.54, 3.06, 44.84], [2.06, 4.95, 44.86], [2.46, 5.07, 42.96], [4.22, 4.93, 42.97], [2.12, 2.96, 42.96], [0.51, 3.09, 41.05], [2.07, 4.94, 41.05], [2.46, 5.07, 39.14], [4.22, 4.93, 39.14], [2.12, 2.96, 39.14], [0.51, 3.09, 37.22], [2.07, 4.94, 37.22], [2.47, 5.07, 35.35], [4.22, 5.0, 35.34], [2.14, 2.97, 35.31], [0.46, 3.01, 33.39], [2.1, 5.03, 33.44], [2.48, 4.88, 31.65], [4.24, 4.93, 31.6], [2.2, 2.98, 31.7], [0.69, 7.06, 48.62], [2.04, 8.97, 48.65], [2.47, 9.0, 46.83], [4.24, 8.93, 46.83], [2.09, 6.97, 46.79], [0.54, 7.06, 44.84], [2.06, 8.95, 44.86], [2.46, 9.07, 42.96], [4.22, 8.93, 42.97], [2.12, 6.96, 42.96], [0.51, 7.09, 41.05], [2.07, 8.94, 41.05], [2.46, 9.07, 39.14], [4.22, 8.93, 39.14], [2.12, 6.96, 39.14], [0.51, 7.09, 37.22], [2.07, 8.94, 37.22], [2.44, 9.04, 35.3], [4.2, 8.97, 35.27], [2.11, 6.99, 35.31], [0.5, 7.07, 33.32], [2.04, 8.97, 33.31], [2.41, 8.99, 31.36], [4.14, 8.97, 31.46], [2.08, 6.91, 31.38], [0.69, 11.05, 48.62], [2.04, 0.97, 48.65], [2.47, 1.0, 46.83], [4.24, 0.94, 46.83], [2.09, 10.97, 46.79], [0.54, 11.05, 44.84], [2.06, 0.95, 44.86], [2.46, 1.07, 42.96], [4.22, 0.93, 42.97], [2.12, 10.95, 42.96], [0.51, 11.09, 41.05], [2.07, 0.95, 41.05], [2.46, 1.07, 39.14], [4.22, 0.93, 39.14], [2.12, 10.95, 39.14], [0.51, 11.09, 37.22], [2.07, 0.95, 37.22], [2.47, 1.05, 35.35], [4.23, 0.97, 35.34], [2.1, 10.94, 35.31], [0.5, 10.95, 33.34], [2.1, 0.9, 33.44], [2.49, 1.09, 31.65], [4.24, 1.03, 31.61], [2.08, 11.03, 31.38]], "relaxed_positions_A": [[1.82, 3.0, 7.35], [3.36, 4.6, 8.17], [3.36, 1.41, 8.17], [0.05, 3.0, 8.01], [2.24, 0.0, 8.04], [1.14, 0.0, 9.48], [0.92, 3.0, 9.67], [3.24, 1.52, 11.03], [3.24, 4.49, 11.02], [0.05, 0.01, 10.98], [2.15, 3.0, 11.05], [1.06, 3.0, 12.51], [1.06, 0.0, 12.51], [3.18, 4.5, 14.0], [3.18, 1.5, 14.0], [0.0, 3.0, 14.0], [2.12, 0.0, 14.0], [1.06, 0.0, 15.5], [1.06, 3.0, 15.5], [3.18, 1.5, 17.0], [3.18, 4.5, 17.0], [0.0, 0.0, 17.0], [2.12, 3.0, 17.0], [1.06, 3.0, 18.5], [1.06, 0.0, 18.5], [3.18, 4.5, 20.0], [3.18, 1.5, 20.0], [0.0, 3.0, 20.0], [2.12, 0.0, 20.0], [1.06, 0.0, 21.5], [1.06, 3.0, 21.5], [3.18, 1.5, 23.0], [3.18, 4.5, 23.0], [0.0, 0.0, 23.0], [2.12, 3.0, 23.0], [1.06, 3.0, 24.5], [1.06, 0.0, 24.5], [3.16, 4.54, 25.88], [3.16, 1.46, 25.89], [4.15, 3.0, 25.91], [2.18, 11.89, 25.93], [0.98, 0.02, 27.31], [0.89, 2.99, 27.46], [2.86, 1.53, 28.78], [2.86, 4.44, 28.78], [3.98, 0.07, 28.67], [1.81, 2.98, 29.01], [0.97, 6.37, 29.98], [1.82, 9.0, 7.35], [3.36, 10.59, 8.17], [3.36, 7.41, 8.17], [0.05, 9.0, 8.01], [2.24, 6.0, 8.04], [1.14, 6.0, 9.48], [0.92, 8.99, 9.67], [3.24, 7.51, 11.03], [3.24, 10.48, 11.02], [0.05, 6.0, 10.98], [2.15, 9.0, 11.05], [1.06, 8.99, 12.51], [1.06, 6.0, 12.51], [3.18, 10.49, 14.0], [3.18, 7.49, 14.0], [0.0, 8.99, 14.0], [2.12, 6.0, 14.0], [1.06, 6.0, 15.5], [1.06, 8.99, 15.5], [3.18, 7.49, 17.0], [3.18, 10.49, 17.0], [0.0, 6.0, 17.0], [2.12, 8.99, 17.0], [1.06, 8.99, 18.5], [1.06, 6.0, 18.5], [3.18, 10.49, 20.0], [3.18, 7.49, 20.0], [0.0, 8.99, 20.0], [2.12, 6.0, 20.0], [1.06, 6.0, 21.5], [1.06, 8.99, 21.5], [3.18, 7.49, 23.0], [3.18, 10.49, 23.0], [0.0, 6.0, 23.0], [2.12, 8.99, 23.0], [1.06, 8.99, 24.5], [1.06, 6.0, 24.5], [3.3, 10.43, 26.01], [3.3, 7.55, 26.02], [0.2, 8.99, 26.13], [2.18, 6.09, 25.93], [0.98, 5.96, 27.31], [1.04, 8.98, 27.8], [3.02, 7.48, 28.74], [3.02, 10.48, 28.74], [3.98, 5.9, 28.67], [2.1, 8.98, 29.36], [0.97, 11.59, 29.98], [0.69, 3.06, 48.62], [2.04, 4.97, 48.65], [2.46, 5.0, 46.84], [4.23, 4.94, 46.84], [2.09, 2.97, 46.8], [0.53, 3.06, 44.84], [2.06, 4.95, 44.87], [2.46, 5.07, 42.97], [4.22, 4.93, 42.97], [2.12, 2.96, 42.97], [0.51, 3.09, 41.06], [2.07, 4.94, 41.06], [2.46, 5.07, 39.14], [4.22, 4.93, 39.15], [2.12, 2.96, 39.14], [0.51, 3.09, 37.23], [2.07, 4.94, 37.23], [2.46, 5.06, 35.35], [4.22, 5.0, 35.34], [2.14, 2.97, 35.31], [0.45, 3.01, 33.39], [2.08, 5.04, 33.45], [2.48, 4.89, 31.65], [4.23, 4.94, 31.6], [2.21, 2.98, 31.73], [0.69, 7.06, 48.62], [2.04, 8.97, 48.65], [2.46, 9.0, 46.84], [4.23, 8.93, 46.84], [2.09, 6.97, 46.8], [0.53, 7.05, 44.84], [2.06, 8.95, 44.87], [2.46, 9.06, 42.97], [4.22, 8.93, 42.97], [2.12, 6.96, 42.97], [0.51, 7.09, 41.06], [2.07, 8.94, 41.06], [2.46, 9.06, 39.14], [4.22, 8.93, 39.15], [2.12, 6.96, 39.14], [0.51, 7.09, 37.23], [2.07, 8.94, 37.23], [2.44, 9.03, 35.3], [4.2, 8.97, 35.28], [2.1, 6.99, 35.32], [0.49, 7.07, 33.33], [2.05, 8.97, 33.32], [2.42, 8.99, 31.37], [4.14, 8.98, 31.48], [2.07, 6.91, 31.38], [0.69, 11.05, 48.62], [2.04, 0.97, 48.65], [2.46, 1.0, 46.84], [4.23, 0.94, 46.84], [2.09, 10.97, 46.8], [0.53, 11.05, 44.84], [2.06, 0.95, 44.87], [2.46, 1.07, 42.97], [4.22, 0.93, 42.97], [2.12, 10.95, 42.97], [0.51, 11.08, 41.06], [2.07, 0.94, 41.06], [2.46, 1.07, 39.14], [4.22, 0.93, 39.15], [2.12, 10.95, 39.14], [0.51, 11.08, 37.23], [2.07, 0.94, 37.23], [2.46, 1.04, 35.35], [4.22, 0.97, 35.34], [2.1, 10.94, 35.32], [0.49, 10.96, 33.35], [2.09, 0.89, 33.45], [2.48, 1.09, 31.65], [4.23, 1.03, 31.61], [2.07, 11.04, 31.38]], "largest_force_eV_per_A": 0.049}, "notes_on_the_results": {"warnings": ["Alone, the slab of Cu₂O has states deep in its gap, as a face that isn't fully reconstructed does. Its bare levels, the dipole and the work may therefore be far from a real surface's, and so may the line-up where the crystals hardly bond.", "Alone, the slab of Cu₂O has rearranged, moving an atom of Cu by 2.1 Å. Its bare levels are that slab's, and the work is measured against it.", "The method joins the film to the table's slab again only where under 0.5 J/m² of work is left, so this joined cell is the search's own, and may not be the lowest. A lower one would have a higher work, and could have another line-up and dipole.", "The comparison with measurements had each search's own bare slabs and joined cell, so it doesn't test a work that is found this way.", "The comparison with measurements had no search of the whole zone, and took every spin–orbit shift from r²SCAN, so it doesn't test how the edges of PbTiO₃ are found here."], "why_null": "Values of bare_ionisation_energy_eV, bare_electron_affinity_eV and interface_dipole_eV that aren't known to be sound are left out."}, "run_times": ["structure search with the learned potential PET-MAD and D3 (171 atoms): 397 s on 16 vCPUs (AMD EPYC).", "r²SCAN+rVV10 potentials and edges of a bulk crystal in our DFT code, 2 runs (5 to 6 atoms): 4 to 6 s each on 16 vCPUs (AMD EPYC).", "HSE06 band edges of a bulk crystal in our DFT code, 2 runs (5 to 6 atoms): 9 to 10 s each on 16 vCPUs (AMD EPYC).", "r²SCAN+rVV10 relaxation of a slab in our DFT code, 5 runs (75 to 171 atoms): 44 to 1,383 s each on 16 vCPUs (AMD EPYC, Intel Xeon).", "r²SCAN+rVV10 single point of a slab in our DFT code, 5 runs (75 to 171 atoms): 32 to 435 s each on 16 vCPUs (AMD EPYC, Intel Xeon).", "r²SCAN+rVV10 single point of the table's slab in our DFT code (96 atoms): 147 s on 16 vCPUs (AMD EPYC).", "HSE06 band edges of Cu₂O, at listed points and over the zone, in our DFT code (6 atoms): 9 s on 16 vCPUs (AMD EPYC).", "HSE06 band edges of PbTiO₃, at listed points and over the zone, in our DFT code (5 atoms): 12 s on 16 vCPUs (AMD EPYC).", "HSE06 band edges of PbTiO₃ over the zone, without and with spin–orbit coupling, each started from r²SCAN, in our DFT code (5 atoms): 39 s on 16 vCPUs (Intel Xeon)."]}